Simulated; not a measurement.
{"property": "nucleation of a metal on a surface: a small cluster, flat against heaped", "metal": "Ag", "atoms": 3, "substrate": "bare Si(100), with buckled dimers (p(2×2))", "series": ["Ag clusters on bare Si(100), with buckled dimers (p(2×2)), by the number of atoms", "Clusters of 3 atoms on bare Si(100), with buckled dimers (p(2×2)), by the metal", "Clusters of 3 Ag atoms, by the substrate"], "slab": "The slab was cut from the bulk crystal, with 7 atomic layers and an H-capped back. The lowest 2 layers and their H are held. Its cell has 72 atoms. The p(2×2) buckling stands in for the real face's closely related c(4×2).", "method": "Plane-wave PAW DFT, with a dipole correction, a 2×2 k-mesh shifted off Γ and 0.03 eV of Gaussian smearing, from which the energies are extrapolated to none. r²SCAN+rVV10 (cutoff 510 eV) chose the structures. PBEsol (510 eV) and rev-vdW-DF2 (510 eV) relaxed those again wherever they give a value, with no wider search. All are on r²SCAN+rVV10's lattice. In the DFT code each final energy had a search for lower electronic states with collinear spins, which doesn't try every magnetic order. There is no spin–orbit, zero-point or thermal term, and no vibrations were calculated. The free atom is in each method's lowest state, which needn't be the real atom's.", "search": "The learned potentials PET-MAD-S v1.6.0 and PET-OMat-S v1.0.0 (with D3) and a third one relaxed 370 random, grown and altered starts, and any that split or came within 4.3 Å of its periodic image was dropped. r²SCAN+rVV10 at 450 eV on a 1×1 k-mesh shifted off Γ began to relax 16 of their low structures, and went on with 10, of which 5 had the full settings. A potential also chose some of the relaxations' steps, but every structure here ends on DFT's own forces (at most 0.06 eV/Å, or 0.08 in the other relaxed methods). In PBEsol the lone adatom is a lower one, at another site or spin than the one that is printed, from a separate search for its diffusion in the same cell. The clusters had no such search, so that is left out of the agreement on the binding's sign.", "definitions": "A cluster is heaped if an atom sits on top of others, or stands over 1.2 Å above one and clearly further from the slab, so an upright one counts. Any other is called flat, and can be tilted, puckered or even three-dimensional. Either may be a saddle. One under which a bond of the slab has parted counts apart, as reacted. Reactions, alloying and defects weren't searched for. But for their difference, the energies are of the lower of flat and heaped, and a positive binding is a gain.", "known_errors": "This method missed our own marks against measurements. In r²SCAN+rVV10, dimers' binding on metals had a median error of 47% (0.09 eV; always guessing the measured median gives 34%), too strong in 6 of 14, with the right sign in 10 of 11 changes over 0.1 eV. Lone atoms' binding, nearly all on metals, had a median error of 26% (0.53 eV; always guessing the measured median gives 15%), too strong in 21 of 26, with the right sign in 48 of 62 changes over 0.1 eV. Whether the flat cluster of six is the lower gave the observed wetting in 50 of 59 pairs, and wrongly said 'wets' in 9 and 'does not wet' in 0, while guessing that metals alone are wetted gets 50. No nitride, silica or passivated face was among these. A search of twice the effort from another seed, on 25 random pairs of this sort, ended over 0.1 eV lower for 8 of 129 structures and as much higher for 1 (by at most 1.2 eV, or 11% of that one's binding against free atoms). It found 6 forms that the first hadn't, and missed 3. With a denser mesh (and a metal one layer thicker) or a wider sheet, the binding per atom of 12 clusters of four against free atoms moved by at most 0.09 eV (2%). Heaped less flat moved by at most 0.11 eV (10% of its mean size), but for one case whose new search missed the lowest heap, by 2.0 eV.", "doubts": ["Some of these results are doubtful; see the notes after them."], "energies_eV": {"heaped less flat, for the whole cluster (positive if flat is lower)": {"r²SCAN+rVV10": 1.67, "PBEsol": 1.27, "rev-vdW-DF2": 1.11}, "binding per atom, against lone adatoms": {"r²SCAN+rVV10": 0.11, "PBEsol": 0.05, "rev-vdW-DF2": 0.08}, "binding of the last atom, against a lone adatom": {"r²SCAN+rVV10": 0.15, "PBEsol": 0.1, "rev-vdW-DF2": 0.07}, "energy per atom over the bulk metal": {"r²SCAN+rVV10": 0.27, "PBEsol": 0.36, "rev-vdW-DF2": 0.29}, "binding per atom, against free atoms": {"r²SCAN+rVV10": 2.9, "PBEsol": 2.73, "rev-vdW-DF2": 2.47}}, "agreement_on_the_sign": {"heaped less flat, for the whole cluster (positive if flat is lower)": "all 3 methods agree", "binding per atom, against lone adatoms": "all 2 methods agree"}, "changes_of_form": ["Of the heaped structures that r²SCAN+rVV10 followed, 5 became flat. So the one that is given may be barely stable, or a saddle."], "structures_in_r²SCAN+rVV10": {"surface_cell_ang": [[10.87, 0.0], [0.0, 10.87]], "flat": {"shape": "planar", "raised_atoms": 0, "distances_between_neighbours_ang": [2.73, 2.74], "each_atom's_nearest_in_the_slab_ang": ["Si 2.51, Si 2.65", "Si 2.49, Si 2.68", "Si 2.55, Si 2.55"], "heights_over_the_clean_slab's_highest_atom_but_H_ang": [0.76, 0.77, 1.43], "largest_move_of_a_slab_atom_but_H_ang": 0.81, "bader_charge_e": 0.05, "atoms'_Hirshfeld_moments_muB": [0.0, 0.0, 0.0], "moment_of_the_cell_muB": 1.0, "highest_filled_and_lowest_empty_level_on_the_mesh_from_the_vacuum_eV": [-4.82, -4.21], "binding_within_the_cluster_lifted_off_and_frozen_eV": 2.67, "binding_of_that_frozen_cluster_to_the_slab_eV": 6.03, "distance_to_its_periodic_image_ang": 8.2, "atoms_from_its_middle_ang": ["Ag 0.85 1.74 -0.23", "Ag -1.75 -0.83 -0.22", "Ag 0.91 -0.91 0.45"], "nearest_slab_atoms_ang": ["Si -3.44 0.75 -1.15", "Si -0.75 3.42 -1.17", "Si -0.02 -2.62 -1.20", "Si 2.60 0.02 -1.23", "Si 0.99 -1.01 -2.63"]}, "heaped": {"shape": "planar", "raised_atoms": 1, "distances_between_neighbours_ang": [2.63, 2.65, 2.74], "each_atom's_nearest_in_the_slab_ang": ["Si 2.40", "Si 2.40", "Si 5.03"], "heights_over_the_clean_slab's_highest_atom_but_H_ang": [1.99, 1.93, 4.21], "largest_move_of_a_slab_atom_but_H_ang": 0.72, "bader_charge_e": -0.18, "atoms'_Hirshfeld_moments_muB": [0.0, 0.0, 0.0], "moment_of_the_cell_muB": 1.0, "highest_filled_and_lowest_empty_level_on_the_mesh_from_the_vacuum_eV": [-4.76, -4.28], "binding_within_the_cluster_lifted_off_and_frozen_eV": 2.87, "binding_of_that_frozen_cluster_to_the_slab_eV": 4.16, "distance_to_its_periodic_image_ang": 9.1, "atoms_from_its_middle_ang": ["Ag -1.02 0.93 -0.72", "Ag 0.92 -1.01 -0.78", "Ag 0.10 0.07 1.50"], "nearest_slab_atoms_ang": ["Si -1.90 1.67 -2.82", "Si 1.69 -1.92 -2.86"]}}, "lone_adatom": {"binding_against_the_free_atom_eV": {"r²SCAN+rVV10": 2.79, "PBEsol": 2.67, "rev-vdW-DF2": 2.39}, "in_r²SCAN+rVV10": {"each_atom's_nearest_in_the_slab_ang": ["Si 2.49, Si 2.54"], "heights_over_the_clean_slab's_highest_atom_but_H_ang": [0.83], "largest_move_of_a_slab_atom_but_H_ang": 0.84, "bader_charge_e": 0.03, "atoms'_Hirshfeld_moments_muB": [0.0], "moment_of_the_cell_muB": 1.0, "highest_filled_and_lowest_empty_level_on_the_mesh_from_the_vacuum_eV": [-5.07, -4.59]}}, "free_atom's_unpaired_electrons": {"r²SCAN+rVV10": 1.0, "PBEsol": 1.0, "rev-vdW-DF2": 1.0, "HSE06+D3(BJ)": 1.0}, "bulk_metal_cohesive_energy_eV": {"r²SCAN+rVV10": 3.17, "PBEsol": 3.09, "rev-vdW-DF2": 2.77}, "clean_slab_in_r²SCAN+rVV10": {"band_edges_from_the_vacuum_on_a_2x2_mesh_through_Gamma_eV": [-5.36, -4.98]}, "other_runs": "Those of the lone adatom, the clean slab and the other references are in this pair's record of two atoms, and each smaller cluster's in its own.", "notes_on_the_results": {"doubts": ["Under the lone adatom, a slab atom over 4.5 Å away moved by 0.5 Å, so its energy may include a change of the surface itself.", "Under the flat cluster of 2, a slab atom over 4.5 Å away moved by 0.4 Å, so its energy may include a change of the surface itself.", "Under the flat cluster, a slab atom over 4.5 Å away moved by 0.4 Å, so its energy may include a change of the surface itself.", "The program questioned the state or energy of the lone adatom in HSE06+D3(BJ) (dispersion_reference_change) and the clean slab in HSE06+D3(BJ) (dispersion_reference_change)."]}, "run_times": ["relaxations with a learned potential, and not DFT, 4 runs (75 atoms): 1 to 13 s each on one shared H100.", "search for a cluster's structures on the learned potential PET-MAD-S v1.6.0 (75 atoms): 360 s on 8 vCPUs (AMD EPYC).", "search for a cluster's structures on the learned potential PET-OMat-S v1.0.0 (75 atoms): 193 s on 8 vCPUs (Intel Xeon).", "r²SCAN+rVV10 points of a first look at a cluster, in the DFT code, 6 runs (75 atoms): 59 to 115 s each on 8 vCPUs (AMD EPYC, AMD EPYC 9755).", "r²SCAN+rVV10 points of a first look at a cluster (first steps chosen on PET-OMat-S v1.0.0, corrected to them), in the DFT code, 6 runs (75 atoms): 94 to 207 s each on 8 vCPUs (AMD EPYC, Intel Xeon).", "r²SCAN+rVV10 points of a first look at a cluster (first steps chosen on PET-MAD-S v1.6.0, corrected to them), in the DFT code, 4 runs (75 atoms): 71 to 149 s each on 8 vCPUs (AMD EPYC, Intel Xeon).", "r²SCAN+rVV10 points that relax a cluster (first steps chosen on PET-MAD-S v1.6.0, corrected to them), in the DFT code, 2 runs (75 atoms): 107 to 300 s each on 8 vCPUs (AMD EPYC 9755, Intel Xeon).", "r²SCAN+rVV10 points that relax a cluster (first steps chosen on PET-OMat-S v1.0.0, corrected to them), in the DFT code, 6 runs (75 atoms): 92 to 529 s each on 8 vCPUs (AMD EPYC, AMD EPYC 9755, Intel Xeon).", "r²SCAN+rVV10 points that relax a cluster, in the DFT code (75 atoms): 36 s on 8 vCPUs (AMD EPYC 9755).", "r²SCAN+rVV10 points that relax a cluster, with the search for lower states (first steps chosen on PET-MAD-S v1.6.0, corrected to them), in the DFT code, 2 runs (75 atoms): 283 to 1,221 s each on 16 vCPUs (AMD EPYC, AMD EPYC 9755).", "r²SCAN+rVV10 points that relax a cluster, with the search for lower states, in the DFT code, 3 runs (75 atoms): 328 to 1,068 s each on 16 vCPUs (AMD EPYC 9755, Intel Xeon).", "r²SCAN+rVV10 points that relax a cluster, with the search for lower states (first steps chosen on PET-OMat-S v1.0.0, corrected to them), in the DFT code (75 atoms): 244 s on 16 vCPUs (AMD EPYC 9755).", "PBEsol points that relax a cluster, with the search for lower states, in the DFT code (75 atoms): 217 s on 16 vCPUs (Intel Xeon).", "rev-vdW-DF2 points that relax a cluster, with the search for lower states, in the DFT code (75 atoms): 212 s on 16 vCPUs (Intel Xeon).", "r²SCAN+rVV10 single points of a cluster lifted off its slab, with the search for lower states, in the DFT code, 2 runs (3 atoms): 54 to 68 s each on 8 vCPUs (AMD EPYC 9755).", "PBEsol points that relax a cluster, with the search for lower states (first steps chosen on PET-OMat-S v1.0.0, corrected to them), in the DFT code (75 atoms): 271 s on 16 vCPUs (Intel Xeon).", "rev-vdW-DF2 points that relax a cluster, with the search for lower states (first steps chosen on PET-OMat-S v1.0.0, corrected to them), in the DFT code (75 atoms): 303 s on 16 vCPUs (Intel Xeon)."]}